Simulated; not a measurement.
{"material": "Ia-3 Dy₂O₃(110) on P-3m1 Rb₂PtC₂(10-10)", "family": "junctions of semiconductors and insulators", "design": {"substrate": "Rb2PtC2", "film": "Dy2O3", "fit": 1}, "method": "One abrupt interface between two stoichiometric slabs in vacuum, at 0 K, with the film strained to the substrate. Indices are on the axes of each space group's standard setting. Each crystal was relaxed beforehand in r²SCAN+rVV10 in VASP. The learned potential PET-MAD ranked its faces and endings, and with D3 chose the arrangement, and but for magnetic metals and some other magnets set the film's thinning and inner displacements and each slab's far face, which DFT holds as they are. r²SCAN+rVV10 in our DFT code (PAW, 480 eV, dipole correction) relaxed up to 6 Å on each side of the interface, and the same atoms of each slab alone, for up to three pairs of endings. The values are those of the pair with the highest work of separation less the cost of its two cuts, which is the potential's less what the bare slabs gain in DFT. Band edges are those of the unstrained bulk crystals in HSE06, plus any spin–orbit shift from r²SCAN in VASP, lined up by the atoms' potentials in each slab's middle, and followed to the interface along any field there.", "check_against_measurements": {"summary": "The valence offsets were compared with published measurements on 103 pairs, whatever face was measured, and the conduction offsets on 40, many of them derived from measured gaps. They were 0.91 and 0.93 eV off (root mean square). Half of the valence offsets were within 0.38 eV, but 19 missed by over 1 eV, and the worst by 3.9 eV. Sorted afterwards, those with a face that is said to be made neutral by a partly filled plane, or with a warning of a field, did no better than predicting no change, and those with a gap of over 6 eV were about 1.2 eV off. The work and the dipole are unchecked. About a fifth of the library was added after this comparison: most of its magnets, ordered alloys and semimetals, every crystal of over 24 atoms, and those with Pr, Nd or a noble gas.", "properties": {"valence offset": {"bar": "missed, with a mean error in a change of 0.92 eV, against a bar of 0.35 and 1.76 for predicting no change", "least_change_taken_as_resolved": "0.95 eV"}, "conduction offset": {"bar": "missed, with a mean error in a change of 0.70 eV, against a bar of 0.35 and 1.42 for predicting no change", "least_change_taken_as_resolved": "0.95 eV"}}}, "known_limit": "Where our DFT code holds a lanthanide's 4f shell in the core, it uses pslibrary's PAW files with an added f projector. That projector was set by agreement with VASP, so a repeat in VASP isn't wholly independent.", "warnings": ["The 4f electrons of Dy are held in the core, as for a trivalent atom, by pslibrary's PAW files with an added f projector that was set by agreement with VASP.", "Only those faces of Dy₂O₃ that have small cells were tried, so it may have one of lower energy.", "Nothing tests how far the two crystals would react in time, or whether this interface could be grown. Other faces, endings or oxygen contents can give very different values."], "substrate": {"formula": "Rb2PtC2", "space_group": "P-3m1", "lattice_lengths_A": [5.352, 5.352, 5.191], "face": "(10-10)", "cells_in_the_ending": 1, "outer_planes_before_relaxing": "Rb, PtC₂ at 1.5 Å", "on_the_relaxed_bare_face": "each element's outermost atom lies at a depth of 0.0 Å for Rb, 1.4 Å for C and 1.4 Å for Pt", "hse06_gap_eV": 1.49, "r2scan_rvv10_gap_without_spin_orbit_coupling_eV": 1.19, "spin_orbit_coupling_included": true, "bare_ionisation_energy_eV": 1.97, "bare_electron_affinity_eV": 0.48}, "film": {"formula": "Dy2O3", "space_group": "Ia-3", "lattice_lengths_A": [10.57, 10.57, 10.57], "face": "(110)", "cells_in_the_ending": 1, "outer_planes_before_relaxing": "Dy₃O₃, DyO₃ at 0.4 Å, DyO₃ at 1.9 Å, Dy₃O₂ at 2.2 Å", "on_the_relaxed_bare_face": "each element's outermost atom lies at a depth of 0.0 Å for O and 0.1 Å for Dy", "note": "The lattice lengths are the unstrained crystal's, and the bare levels the strained film's.", "hse06_gap_eV": 5.49, "r2scan_rvv10_gap_without_spin_orbit_coupling_eV": 4.43, "spin_orbit_coupling_included": true, "bare_ionisation_energy_eV": 5.89, "bare_electron_affinity_eV": 0.4}, "fit": "2 cells of Dy₂O₃(110) on 6 of Rb₂PtC₂(10-10), with [001] along [1-210], in 166.7 Å² and 350 atoms; the film is strained by +4.2% and +1.3% in the plane and −1.9% along its normal", "values": {"valence_offset_eV": -2.13, "conduction_offset_eV": 1.88, "work_of_separation_J_per_m2": 0.82, "shortest_distance_across_A": 2.52, "interface_dipole_eV": 1.8, "alignment": "straddling (type I), with the lower conduction edge in Rb₂PtC₂ and the higher valence edge in Rb₂PtC₂"}, "standard_errors": {"work_of_separation_J_per_m2": 0.02, "valence_offset_eV": 0.03, "conduction_offset_eV": 0.03, "interface_dipole_eV": 0.06, "shortest_distance_across_A": 0.01}, "definitions": {"valence_offset_eV": "The film's valence edge less the substrate's.", "conduction_offset_eV": "The film's conduction edge less the substrate's.", "work_of_separation_J_per_m2": "The energy to part the interface into two relaxed slabs, with the film still strained.", "shortest_distance_across_A": "The shortest distance between an atom of the substrate and one of the film.", "interface_dipole_eV": "How far joining raises the film's levels against the substrate's, from where a common vacuum level puts them.", "standard_errors": "Rough allowances for tied endings, a field in a slab, charge in r²SCAN's bands or a semimetal's gap on the k-mesh. They aren't statistical, and leave out the method's own error."}, "search": ["the learned potential PET-MAD, with D3's dispersion, relaxed 32 placings of 2 pairs of endings, and has a work of separation of 0.80 J/m² for this one", "Rb₂PtC₂ ends, before relaxing and in one cell of its face, in Rb, PtC₂ at 1.5 Å", "Dy₂O₃ ends, before relaxing and in one cell of its face, in Dy₃O₃, DyO₃ at 0.4 Å, DyO₃ at 1.9 Å, Dy₃O₂ at 2.2 Å", "the potential has no spin, and was given Y in place of Dy"], "other_endings": ["in the same DFT with Dy₂O₃ ending in DyO₃, Dy₃O₂ at 0.4 Å, O at 0.6 Å, Dy₃O₃ at 2.1 Å, which ranks 0.03 J/m² behind: valence offset −2.19 eV, conduction offset +1.81 eV, dipole +1.91 eV and work of separation 0.79 J/m², with a bare ionisation energy of 6.08 eV for Dy₂O₃ and O–Rb nearest across (its joined cell's furthest atom, of Rb, moved 0.56 Å)", "another pair of endings ties with the first, in this ranking or in the potential's alone, so its values could have come first"], "bonding": "shortest distance across 2.52 Å (O–Rb, the film's atom first); contacts within 1.17 times their covalent radii and 0.7 Å of both atoms' shortest: O–Rb 7.2 per nm² at 2.52–3.15 Å, Dy–C 1.2 per nm² at 2.83–3.00 Å, Dy–Pt 3.6 per nm² at 3.13–3.64 Å, Dy–Rb 2.4 per nm² at 3.24–3.37 Å", "structure": {"cell_A": [[0.0, 10.704, 0.0], [-15.572, 0.0, 0.0], [0.0, 0.0, 53.76]], "symbols": "Rb Pt C C Rb Rb Pt C C Rb Rb Pt C C Rb Rb Pt C C Rb Rb Pt C C Rb Rb Pt C C Rb Rb Pt C C Rb Rb Pt C C Rb Rb Pt C C Rb Rb Pt C C Rb Rb Pt C C Rb Rb Pt C C Rb Rb Pt C C Rb Rb Pt C C Rb Rb Pt C C Rb Rb Pt C C Rb Rb Pt C C Rb Rb Pt C C Rb Rb Pt C C Rb Rb Pt C C Rb Rb Pt C C Rb Rb Pt C C Rb Rb Pt C C Rb Rb Pt C C Rb Rb Pt C C Rb Rb Pt C C Rb Rb Pt C C Rb Rb Pt C C Rb Rb Pt C C Rb Rb Pt C C Rb O Dy O O Dy Dy O O Dy O Dy O O O Dy Dy O O O Dy O Dy O O Dy Dy O O Dy O Dy O O O Dy Dy O O O Dy O Dy O O Dy Dy O O Dy O Dy O O O Dy Dy O O O Dy O Dy O O Dy Dy O O Dy O Dy O O O Dy Dy O O O Dy O Dy O O Dy Dy O O Dy O Dy O O O Dy Dy O O O Dy O Dy O O Dy Dy O O Dy O Dy O O O Dy Dy O O O Dy O Dy O O Dy Dy O O Dy O Dy O O O Dy Dy O O O Dy O Dy O O Dy Dy O O Dy O Dy O O O Dy Dy O O O Dy O Dy O O Dy Dy O O Dy O Dy O O O Dy Dy O O O Dy O Dy O O Dy Dy O O Dy O Dy O O O Dy Dy O O O Dy", "substrate_atoms": 150, "positions_from_the_learned_potential_A": [[-8.75, 2.68, 6.96], [-10.6, 10.7, 8.36], [-7.37, 10.7, 8.38], [-8.63, 10.7, 8.4], [-6.64, 2.67, 9.96], [-8.97, 5.35, 11.44], [-10.38, 2.68, 12.98], [-7.15, 2.68, 12.98], [-8.42, 2.68, 12.98], [-6.66, 0.0, 14.52], [-8.91, 2.68, 16.07], [-10.38, 0.0, 17.61], [-7.15, 0.0, 17.61], [-8.42, 0.0, 17.61], [-6.66, 2.68, 19.16], [-8.91, 5.35, 20.7], [-10.38, 2.68, 22.25], [-7.15, 2.68, 22.25], [-8.42, 2.68, 22.25], [-6.65, 10.7, 23.69], [-8.88, 2.73, 25.24], [-10.09, 10.7, 26.69], [-6.86, 10.67, 26.65], [-8.12, 10.68, 26.59], [-6.86, 2.42, 28.19], [-8.75, 8.03, 6.96], [-10.6, 5.34, 8.36], [-7.37, 5.35, 8.38], [-8.63, 5.35, 8.4], [-6.64, 8.03, 9.96], [-8.97, 0.0, 11.44], [-10.38, 8.03, 12.98], [-7.15, 8.03, 12.98], [-8.42, 8.03, 12.98], [-6.66, 5.35, 14.52], [-8.91, 8.03, 16.07], [-10.38, 5.35, 17.61], [-7.15, 5.35, 17.61], [-8.42, 5.35, 17.61], [-6.66, 8.03, 19.16], [-8.91, 10.7, 20.7], [-10.38, 8.03, 22.25], [-7.15, 8.03, 22.25], [-8.42, 8.03, 22.25], [-6.55, 5.34, 23.84], [-8.97, 7.93, 25.22], [-10.21, 5.31, 26.99], [-6.98, 5.22, 26.97], [-8.24, 5.26, 27.01], [-6.92, 8.05, 27.96], [-3.56, 2.68, 6.96], [-5.41, 10.7, 8.36], [-2.18, 10.7, 8.38], [-3.44, 10.7, 8.4], [-1.45, 2.67, 9.96], [-3.78, 5.35, 11.44], [-5.19, 2.68, 12.98], [-1.96, 2.68, 12.98], [-3.23, 2.68, 12.98], [-1.47, 0.0, 14.52], [-3.72, 2.68, 16.07], [-5.19, 0.0, 17.61], [-1.96, 0.0, 17.61], [-3.23, 0.0, 17.61], [-1.47, 2.68, 19.16], [-3.72, 5.35, 20.7], [-5.19, 2.68, 22.25], [-1.96, 2.68, 22.25], [-3.23, 2.68, 22.25], [-1.43, 0.01, 23.94], [-3.7, 2.66, 25.4], [-4.92, 10.68, 27.0], [-1.69, 0.04, 27.15], [-2.96, 0.03, 27.16], [-1.21, 2.9, 28.16], [-3.56, 8.03, 6.96], [-5.41, 5.34, 8.36], [-2.18, 5.35, 8.38], [-3.44, 5.35, 8.4], [-1.45, 8.03, 9.96], [-3.78, 0.0, 11.44], [-5.19, 8.03, 12.98], [-1.96, 8.03, 12.98], [-3.23, 8.03, 12.98], [-1.47, 5.35, 14.52], [-3.72, 8.03, 16.07], [-5.19, 5.35, 17.61], [-1.96, 5.35, 17.61], [-3.23, 5.35, 17.61], [-1.47, 8.03, 19.16], [-3.72, 10.7, 20.7], [-5.19, 8.03, 22.25], [-1.96, 8.03, 22.25], [-3.23, 8.03, 22.25], [-1.43, 5.35, 23.75], [-3.76, 8.02, 25.32], [-5.03, 5.27, 26.92], [-1.81, 5.47, 26.73], [-3.07, 5.39, 26.8], [-1.93, 7.96, 28.4], [-13.94, 2.68, 6.96], [-0.22, 10.7, 8.36], [-12.56, 10.7, 8.38], [-13.82, 10.7, 8.4], [-11.83, 2.67, 9.96], [-14.16, 5.35, 11.44], [0.0, 2.68, 12.98], [-12.34, 2.68, 12.98], [-13.61, 2.68, 12.98], [-11.85, 0.0, 14.52], [-14.1, 2.68, 16.07], [0.0, 0.0, 17.61], [-12.34, 0.0, 17.61], [-13.61, 0.0, 17.61], [-11.85, 2.68, 19.16], [-14.1, 5.35, 20.7], [0.0, 2.68, 22.25], [-12.34, 2.68, 22.25], [-13.61, 2.68, 22.25], [-11.84, 0.0, 23.75], [-14.12, 2.66, 25.35], [-15.29, 0.0, 27.06], [-12.06, 0.01, 26.79], [-13.32, 10.7, 26.93], [-11.69, 2.6, 28.09], [-13.94, 8.03, 6.96], [-0.22, 5.34, 8.36], [-12.56, 5.35, 8.38], [-13.82, 5.35, 8.4], [-11.83, 8.03, 9.96], [-14.16, 0.0, 11.44], [0.0, 8.03, 12.98], [-12.34, 8.03, 12.98], [-13.61, 8.03, 12.98], [-11.85, 5.35, 14.52], [-14.1, 8.03, 16.07], [0.0, 5.35, 17.61], [-12.34, 5.35, 17.61], [-13.61, 5.35, 17.61], [-11.85, 8.03, 19.16], [-14.1, 10.7, 20.7], [0.0, 8.03, 22.25], [-12.34, 8.03, 22.25], [-13.61, 8.03, 22.25], [-11.97, 5.36, 23.84], [-14.3, 8.11, 25.31], [-15.4, 5.47, 26.78], [-12.18, 5.28, 26.94], [-13.44, 5.33, 26.91], [-11.89, 8.0, 27.81], [-9.53, 9.46, 46.8], [-14.82, 8.1, 46.59], [-13.18, 9.54, 46.74], [-13.42, 3.43, 46.54], [-11.29, 8.2, 46.44], [-11.33, 2.82, 46.41], [-9.21, 1.98, 46.49], [-1.8, 1.4, 46.24], [-7.81, 8.2, 46.28], [-13.22, 6.77, 46.21], [-9.6, 0.18, 45.12], [-11.1, 4.31, 44.91], [-15.27, 9.22, 44.84], [-11.62, 1.41, 44.84], [-13.29, 10.51, 44.76], [-5.52, 10.4, 44.83], [-14.94, 1.37, 44.63], [-11.27, 9.26, 44.55], [-7.7, 9.66, 44.61], [-1.33, 0.14, 44.53], [-5.62, 1.36, 43.21], [-11.04, 2.81, 43.08], [-9.22, 1.31, 43.13], [-9.55, 7.1, 42.96], [-7.44, 8.12, 42.88], [-15.22, 8.12, 42.87], [-13.13, 3.79, 42.82], [-13.45, 9.59, 42.66], [-11.62, 8.09, 42.68], [-1.51, 9.51, 42.58], [-5.77, 0.09, 41.28], [-14.98, 1.22, 41.22], [-11.41, 1.67, 41.22], [-7.77, 9.5, 41.11], [-9.39, 0.41, 41.06], [-1.6, 0.46, 41.06], [-11.01, 9.5, 41.01], [-7.38, 1.67, 40.9], [-11.59, 6.57, 40.9], [-13.01, 0.1, 40.84], [-9.51, 4.15, 39.53], [-14.96, 2.74, 39.44], [-5.33, 9.58, 39.45], [-13.44, 9.15, 39.32], [-11.34, 2.76, 39.22], [-11.34, 8.12, 39.23], [-9.24, 7.09, 39.13], [-9.56, 1.3, 39.0], [-7.71, 2.79, 39.0], [-13.17, 1.37, 38.92], [-1.88, 0.08, 37.61], [-11.09, 9.66, 37.55], [-7.51, 9.2, 37.55], [-11.66, 6.73, 37.44], [-5.5, 10.47, 37.39], [-13.29, 10.42, 37.39], [-7.12, 1.38, 37.34], [-11.27, 3.85, 37.23], [-15.48, 9.66, 37.23], [-9.12, 0.08, 37.17], [-13.4, 1.38, 35.87], [-11.07, 8.15, 35.78], [-1.44, 1.3, 35.78], [-9.54, 1.73, 35.65], [-15.23, 8.12, 35.56], [-7.45, 8.12, 35.56], [-13.13, 9.15, 35.47], [-5.67, 9.58, 35.34], [-11.61, 2.73, 35.34], [-9.28, 9.5, 35.25], [-13.55, 0.1, 33.94], [-7.18, 1.22, 33.87], [-11.43, 7.02, 33.87], [-0.01, 9.5, 33.78], [-1.61, 0.41, 33.73], [-9.41, 0.46, 33.72], [-11.01, 4.16, 33.69], [-15.16, 1.69, 33.58], [-11.57, 1.22, 33.59], [-5.22, 0.08, 33.53], [-9.56, 9.5, 32.17], [-14.99, 8.07, 32.09], [-13.16, 9.55, 32.14], [-13.4, 3.81, 31.95], [-11.35, 8.1, 31.86], [-11.28, 2.76, 31.83], [-9.23, 1.7, 31.78], [-1.76, 1.32, 31.64], [-7.69, 8.15, 31.62], [-13.2, 6.7, 31.45], [-9.73, 10.67, 30.3], [-11.13, 4.37, 30.23], [-15.35, 9.21, 30.24], [-11.68, 1.22, 30.34], [-13.31, 10.49, 30.13], [-5.39, 10.36, 30.15], [-14.94, 1.33, 30.16], [-11.35, 9.2, 29.97], [-7.59, 9.89, 30.03], [-1.21, 0.03, 29.95], [-1.75, 4.11, 46.8], [-7.04, 2.74, 46.59], [-5.4, 4.19, 46.74], [-5.64, 8.79, 46.54], [-3.51, 2.85, 46.44], [-3.54, 8.17, 46.41], [-1.43, 7.34, 46.49], [-9.59, 6.75, 46.24], [-0.02, 2.85, 46.28], [-5.43, 1.42, 46.21], [-1.82, 5.53, 45.12], [-3.31, 9.66, 44.91], [-7.48, 3.87, 44.84], [-3.83, 6.76, 44.84], [-5.5, 5.16, 44.76], [-13.31, 5.05, 44.83], [-7.15, 6.73, 44.63], [-3.48, 3.91, 44.55], [-15.49, 4.31, 44.61], [-9.12, 5.49, 44.53], [-13.41, 6.71, 43.21], [-3.26, 8.16, 43.08], [-1.44, 6.66, 43.13], [-1.76, 1.75, 42.96], [-15.23, 2.77, 42.88], [-7.44, 2.77, 42.87], [-5.35, 9.14, 42.82], [-5.66, 4.23, 42.66], [-3.83, 2.74, 42.68], [-9.3, 4.16, 42.58], [-13.56, 5.44, 41.28], [-7.2, 6.57, 41.22], [-3.62, 7.03, 41.22], [-15.55, 4.15, 41.11], [-1.61, 5.76, 41.06], [-9.39, 5.81, 41.06], [-3.23, 4.15, 41.01], [-15.16, 7.03, 40.9], [-3.8, 1.22, 40.9], [-5.23, 5.45, 40.84], [-1.72, 9.51, 39.53], [-7.17, 8.09, 39.44], [-13.11, 4.23, 39.45], [-5.65, 3.79, 39.32], [-3.55, 8.12, 39.22], [-3.55, 2.77, 39.23], [-1.46, 1.74, 39.13], [-1.77, 6.65, 39.0], [-15.5, 8.14, 39.0], [-5.38, 6.73, 38.92], [-9.66, 5.44, 37.61], [-3.3, 4.31, 37.55], [-15.3, 3.85, 37.55], [-3.88, 1.38, 37.44], [-13.29, 5.12, 37.39], [-5.5, 5.07, 37.39], [-14.91, 6.73, 37.34], [-3.48, 9.21, 37.23], [-7.69, 4.31, 37.23], [-1.34, 5.44, 37.17], [-5.62, 6.73, 35.87], [-3.28, 2.8, 35.78], [-9.22, 6.65, 35.78], [-1.76, 7.09, 35.65], [-7.44, 2.76, 35.56], [-15.23, 2.76, 35.56], [-5.35, 3.79, 35.47], [-13.45, 4.23, 35.34], [-3.82, 8.08, 35.34], [-1.49, 4.15, 35.25], [-5.77, 5.45, 33.93], [-14.96, 6.57, 33.88], [-3.65, 1.65, 33.88], [-7.78, 4.15, 33.78], [-9.39, 5.77, 33.72], [-1.62, 5.82, 33.76], [-3.23, 9.51, 33.7], [-7.38, 7.05, 33.56], [-3.79, 6.57, 33.6], [-12.99, 5.43, 33.53], [-1.81, 4.14, 32.24], [-7.21, 2.73, 32.1], [-5.35, 4.2, 32.12], [-5.59, 9.13, 31.96], [-3.59, 2.73, 31.84], [-3.49, 8.11, 31.86], [-1.44, 7.06, 31.8], [-9.57, 6.64, 31.62], [-15.48, 2.8, 31.67], [-5.41, 1.35, 31.45], [-1.97, 5.32, 30.43], [-3.22, 9.72, 30.31], [-7.56, 3.87, 30.25], [-3.85, 6.61, 30.29], [-5.43, 5.15, 30.09], [-13.33, 5.03, 30.15], [-7.15, 6.63, 30.16], [-3.51, 3.8, 29.93], [-15.48, 4.51, 30.09], [-9.05, 5.34, 29.92]], "relaxed_positions_A": [[-8.75, 2.68, 6.96], [-10.6, 10.7, 8.36], [-7.37, 10.7, 8.38], [-8.63, 10.7, 8.4], [-6.64, 2.67, 9.96], [-8.97, 5.35, 11.44], [-10.38, 2.68, 12.98], [-7.15, 2.68, 12.98], [-8.42, 2.68, 12.98], [-6.66, 0.0, 14.52], [-8.91, 2.68, 16.07], [-10.38, 0.0, 17.61], [-7.15, 0.0, 17.61], [-8.42, 0.0, 17.61], [-6.66, 2.68, 19.16], [-8.91, 5.35, 20.7], [-10.38, 2.68, 22.25], [-7.15, 2.68, 22.25], [-8.42, 2.68, 22.25], [-6.64, 10.7, 23.71], [-8.86, 2.72, 25.26], [-10.11, 10.71, 26.7], [-6.88, 10.67, 26.69], [-8.14, 10.69, 26.63], [-6.81, 2.44, 28.19], [-8.75, 8.03, 6.96], [-10.6, 5.34, 8.36], [-7.37, 5.35, 8.38], [-8.63, 5.35, 8.4], [-6.64, 8.03, 9.96], [-8.97, 0.0, 11.44], [-10.38, 8.03, 12.98], [-7.15, 8.03, 12.98], [-8.42, 8.03, 12.98], [-6.66, 5.35, 14.52], [-8.91, 8.03, 16.07], [-10.38, 5.35, 17.61], [-7.15, 5.35, 17.61], [-8.42, 5.35, 17.61], [-6.66, 8.03, 19.16], [-8.91, 10.7, 20.7], [-10.38, 8.03, 22.25], [-7.15, 8.03, 22.25], [-8.42, 8.03, 22.25], [-6.57, 5.34, 23.83], [-8.94, 7.94, 25.24], [-10.22, 5.3, 27.0], [-7.0, 5.23, 26.97], [-8.26, 5.28, 27.01], [-6.9, 8.05, 27.97], [-3.56, 2.68, 6.96], [-5.41, 10.7, 8.36], [-2.18, 10.7, 8.38], [-3.44, 10.7, 8.4], [-1.45, 2.67, 9.96], [-3.78, 5.35, 11.44], [-5.19, 2.68, 12.98], [-1.96, 2.68, 12.98], [-3.23, 2.68, 12.98], [-1.47, 0.0, 14.52], [-3.72, 2.68, 16.07], [-5.19, 0.0, 17.61], [-1.96, 0.0, 17.61], [-3.23, 0.0, 17.61], [-1.47, 2.68, 19.16], [-3.72, 5.35, 20.7], [-5.19, 2.68, 22.25], [-1.96, 2.68, 22.25], [-3.23, 2.68, 22.25], [-1.42, 0.02, 23.93], [-3.69, 2.66, 25.41], [-4.93, 10.68, 26.98], [-1.7, 0.03, 27.15], [-2.97, 0.02, 27.16], [-1.27, 2.89, 28.18], [-3.56, 8.03, 6.96], [-5.41, 5.34, 8.36], [-2.18, 5.35, 8.38], [-3.44, 5.35, 8.4], [-1.45, 8.03, 9.96], [-3.78, 0.0, 11.44], [-5.19, 8.03, 12.98], [-1.96, 8.03, 12.98], [-3.23, 8.03, 12.98], [-1.47, 5.35, 14.52], [-3.72, 8.03, 16.07], [-5.19, 5.35, 17.61], [-1.96, 5.35, 17.61], [-3.23, 5.35, 17.61], [-1.47, 8.03, 19.16], [-3.72, 10.7, 20.7], [-5.19, 8.03, 22.25], [-1.96, 8.03, 22.25], [-3.23, 8.03, 22.25], [-1.43, 5.35, 23.76], [-3.73, 8.03, 25.33], [-5.04, 5.28, 26.91], [-1.81, 5.47, 26.76], [-3.08, 5.39, 26.81], [-1.96, 7.96, 28.44], [-13.94, 2.68, 6.96], [-0.22, 10.7, 8.36], [-12.56, 10.7, 8.38], [-13.82, 10.7, 8.4], [-11.83, 2.67, 9.96], [-14.16, 5.35, 11.44], [0.0, 2.68, 12.98], [-12.34, 2.68, 12.98], [-13.61, 2.68, 12.98], [-11.85, 0.0, 14.52], [-14.1, 2.68, 16.07], [0.0, 0.0, 17.61], [-12.34, 0.0, 17.61], [-13.61, 0.0, 17.61], [-11.85, 2.68, 19.16], [-14.1, 5.35, 20.7], [0.0, 2.68, 22.25], [-12.34, 2.68, 22.25], [-13.61, 2.68, 22.25], [-11.84, 0.0, 23.76], [-14.09, 2.67, 25.38], [-15.31, 0.0, 27.08], [-12.08, 0.01, 26.81], [-13.34, 10.7, 26.95], [-11.67, 2.6, 28.11], [-13.94, 8.03, 6.96], [-0.22, 5.34, 8.36], [-12.56, 5.35, 8.38], [-13.82, 5.35, 8.4], [-11.83, 8.03, 9.96], [-14.16, 0.0, 11.44], [0.0, 8.03, 12.98], [-12.34, 8.03, 12.98], [-13.61, 8.03, 12.98], [-11.85, 5.35, 14.52], [-14.1, 8.03, 16.07], [0.0, 5.35, 17.61], [-12.34, 5.35, 17.61], [-13.61, 5.35, 17.61], [-11.85, 8.03, 19.16], [-14.1, 10.7, 20.7], [0.0, 8.03, 22.25], [-12.34, 8.03, 22.25], [-13.61, 8.03, 22.25], [-11.93, 5.36, 23.85], [-14.3, 8.09, 25.33], [-15.42, 5.45, 26.84], [-12.19, 5.27, 26.97], [-13.46, 5.34, 26.96], [-11.86, 8.0, 27.8], [-9.53, 9.46, 46.77], [-14.82, 8.1, 46.56], [-13.18, 9.54, 46.7], [-13.42, 3.43, 46.5], [-11.29, 8.2, 46.4], [-11.33, 2.82, 46.37], [-9.21, 1.98, 46.45], [-1.8, 1.4, 46.2], [-7.81, 8.2, 46.24], [-13.22, 6.77, 46.18], [-9.6, 0.18, 45.08], [-11.1, 4.3, 44.87], [-15.27, 9.22, 44.81], [-11.62, 1.41, 44.8], [-13.29, 10.51, 44.72], [-5.52, 10.4, 44.8], [-14.94, 1.37, 44.6], [-11.27, 9.26, 44.52], [-7.7, 9.66, 44.58], [-1.33, 0.14, 44.5], [-5.62, 1.36, 43.17], [-11.04, 2.81, 43.04], [-9.22, 1.31, 43.1], [-9.55, 7.1, 42.93], [-7.44, 8.12, 42.85], [-15.22, 8.12, 42.84], [-13.13, 3.79, 42.78], [-13.45, 9.59, 42.63], [-11.62, 8.09, 42.64], [-1.51, 9.51, 42.55], [-5.77, 0.09, 41.24], [-14.98, 1.22, 41.18], [-11.4, 1.67, 41.18], [-7.77, 9.5, 41.08], [-9.39, 0.41, 41.02], [-1.6, 0.46, 41.02], [-11.01, 9.5, 40.97], [-7.38, 1.67, 40.86], [-11.59, 6.57, 40.86], [-13.01, 0.1, 40.8], [-9.51, 4.15, 39.5], [-14.96, 2.74, 39.41], [-5.33, 9.58, 39.42], [-13.44, 9.15, 39.29], [-11.34, 2.76, 39.19], [-11.34, 8.12, 39.19], [-9.24, 7.09, 39.1], [-9.56, 1.3, 38.97], [-7.71, 2.79, 38.97], [-13.17, 1.37, 38.88], [-1.88, 0.08, 37.58], [-11.09, 9.66, 37.52], [-7.51, 9.2, 37.52], [-11.66, 6.73, 37.41], [-5.5, 10.47, 37.36], [-13.29, 10.42, 37.36], [-7.12, 1.38, 37.31], [-11.27, 3.85, 37.2], [-15.48, 9.66, 37.2], [-9.12, 0.08, 37.14], [-13.4, 1.38, 35.83], [-11.06, 8.15, 35.75], [-1.44, 1.3, 35.75], [-9.54, 1.73, 35.62], [-15.23, 8.11, 35.53], [-7.44, 8.12, 35.53], [-13.13, 9.15, 35.43], [-5.67, 9.58, 35.3], [-11.61, 2.73, 35.31], [-9.28, 9.5, 35.22], [-13.56, 0.1, 33.91], [-7.18, 1.21, 33.86], [-11.43, 7.01, 33.86], [-0.0, 9.5, 33.75], [-1.61, 0.41, 33.7], [-9.41, 0.47, 33.7], [-11.01, 4.16, 33.67], [-15.16, 1.69, 33.55], [-11.57, 1.21, 33.57], [-5.21, 0.07, 33.51], [-9.57, 9.5, 32.16], [-14.98, 8.07, 32.07], [-13.16, 9.54, 32.11], [-13.4, 3.81, 31.93], [-11.36, 8.1, 31.85], [-11.27, 2.76, 31.82], [-9.23, 1.7, 31.76], [-1.76, 1.33, 31.63], [-7.7, 8.15, 31.61], [-13.2, 6.7, 31.44], [-9.73, 10.67, 30.31], [-11.11, 4.38, 30.25], [-15.36, 9.22, 30.23], [-11.68, 1.21, 30.35], [-13.31, 10.48, 30.1], [-5.39, 10.35, 30.15], [-14.94, 1.33, 30.15], [-11.34, 9.19, 29.96], [-7.58, 9.87, 30.05], [-1.22, 0.03, 29.93], [-1.74, 4.11, 46.77], [-7.04, 2.74, 46.56], [-5.4, 4.19, 46.7], [-5.64, 8.79, 46.5], [-3.51, 2.85, 46.4], [-3.54, 8.17, 46.37], [-1.43, 7.34, 46.45], [-9.59, 6.75, 46.2], [-0.02, 2.85, 46.24], [-5.43, 1.42, 46.18], [-1.82, 5.53, 45.08], [-3.31, 9.66, 44.87], [-7.48, 3.87, 44.81], [-3.83, 6.76, 44.8], [-5.5, 5.16, 44.72], [-13.3, 5.05, 44.8], [-7.15, 6.73, 44.6], [-3.48, 3.91, 44.52], [-15.49, 4.31, 44.58], [-9.12, 5.49, 44.5], [-13.41, 6.71, 43.17], [-3.26, 8.16, 43.04], [-1.43, 6.66, 43.1], [-1.76, 1.75, 42.93], [-15.23, 2.77, 42.85], [-7.44, 2.77, 42.84], [-5.35, 9.14, 42.78], [-5.66, 4.23, 42.63], [-3.83, 2.74, 42.64], [-9.3, 4.16, 42.55], [-13.55, 5.44, 41.24], [-7.2, 6.57, 41.18], [-3.62, 7.03, 41.18], [-15.55, 4.15, 41.08], [-1.6, 5.76, 41.02], [-9.39, 5.81, 41.02], [-3.23, 4.15, 40.97], [-15.16, 7.03, 40.86], [-3.8, 1.22, 40.86], [-5.23, 5.45, 40.8], [-1.72, 9.51, 39.5], [-7.17, 8.09, 39.41], [-13.11, 4.23, 39.42], [-5.65, 3.79, 39.29], [-3.55, 8.12, 39.19], [-3.55, 2.77, 39.19], [-1.46, 1.74, 39.1], [-1.77, 6.65, 38.97], [-15.5, 8.14, 38.97], [-5.38, 6.73, 38.88], [-9.66, 5.43, 37.58], [-3.3, 4.31, 37.52], [-15.3, 3.85, 37.52], [-3.88, 1.38, 37.41], [-13.28, 5.12, 37.36], [-5.5, 5.07, 37.36], [-14.9, 6.73, 37.31], [-3.48, 9.21, 37.2], [-7.69, 4.31, 37.2], [-1.34, 5.44, 37.14], [-5.62, 6.73, 35.83], [-3.28, 2.8, 35.75], [-9.22, 6.65, 35.75], [-1.76, 7.09, 35.62], [-7.44, 2.76, 35.53], [-15.23, 2.76, 35.53], [-5.35, 3.79, 35.43], [-13.45, 4.23, 35.3], [-3.82, 8.08, 35.31], [-1.49, 4.15, 35.22], [-5.77, 5.45, 33.91], [-14.97, 6.56, 33.86], [-3.65, 1.65, 33.85], [-7.78, 4.15, 33.75], [-9.39, 5.77, 33.69], [-1.61, 5.82, 33.73], [-3.22, 9.51, 33.69], [-7.38, 7.05, 33.54], [-3.78, 6.56, 33.58], [-12.99, 5.43, 33.5], [-1.81, 4.14, 32.21], [-7.2, 2.72, 32.08], [-5.34, 4.19, 32.1], [-5.58, 9.13, 31.95], [-3.59, 2.73, 31.83], [-3.49, 8.11, 31.85], [-1.45, 7.06, 31.78], [-9.57, 6.65, 31.61], [-15.48, 2.8, 31.64], [-5.41, 1.35, 31.43], [-1.97, 5.32, 30.41], [-3.22, 9.73, 30.33], [-7.57, 3.87, 30.25], [-3.86, 6.61, 30.3], [-5.43, 5.15, 30.09], [-13.32, 5.03, 30.13], [-7.15, 6.63, 30.17], [-3.51, 3.8, 29.91], [-15.47, 4.51, 30.09], [-9.04, 5.34, 29.9]], "largest_force_eV_per_A": 0.051}, "run_times": ["structure search with the learned potential PET-MAD and D3 (350 atoms): 670 s on 16 vCPUs (AMD EPYC).", "r²SCAN+rVV10 potentials and edges of a bulk crystal in our DFT code, 2 runs (5 to 40 atoms): 4 to 9 s each on 16 vCPUs (AMD EPYC).", "HSE06 band edges of a bulk crystal in our DFT code (5 atoms): 6 s on 16 vCPUs (AMD EPYC).", "HSE06 band edges of a bulk crystal in our DFT code (40 atoms): 116 s on 60 vCPUs (AMD EPYC).", "r²SCAN+rVV10 relaxation of a slab in our DFT code, 2 runs (350 atoms): 774 to 1,057 s each on 60 vCPUs (Intel Xeon).", "r²SCAN+rVV10 single point of a slab in our DFT code, 2 runs (350 atoms): 562 to 588 s each on 60 vCPUs (AMD EPYC, Intel Xeon).", "r²SCAN+rVV10 relaxation of a slab in our DFT code, 3 runs (150 to 200 atoms): 273 to 523 s each on 16 vCPUs (Intel Xeon).", "r²SCAN+rVV10 single point of a slab in our DFT code, 3 runs (150 to 200 atoms): 158 to 261 s each on 16 vCPUs (Intel Xeon)."]}